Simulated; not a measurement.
{"formula": "Zr2Ti3Rh", "space_group": "R-3m", "property": "Bader charges", "method": {"name": "r²SCAN, with Bader's analysis of the density", "program": "our DFT code", "known_error": "In our tests on over 100 crystals, our DFT code's and VASP's mean charges of an element differed by 0.01 e in the median, and by about 0.3 e at most, in perchlorates, where our DFT code's match a calculation with all the electrons."}, "notes": ["A Bader charge is not an oxidation state: in a salt it's usually smaller, and in an alloy it also counts how the atoms share the space.", "Our own script averages the atoms' charges, and gives any maximum of the density on a bond between two like atoms of a non-metal or metalloid to those atoms.", "Electrons between the atoms, as in an electride, count as an atom's unless the density has a maximum there."], "values": {"mean_charges_e": {"Zr": 0.66, "Ti": 0.43, "Rh": -2.61}, "mean_basin_volumes_Å3": {"Zr": 19.1, "Ti": 14.9, "Rh": 27.1}}, "structure": {"cell": {"a": 5.623, "c": 12.04}, "sites": [["Zr", "6c", 0, 0, 0.3759], ["Ti", "9d", 0.5, 0, 0.5], ["Rh", "3a", 0, 0, 0]], "relaxed_in": "r²SCAN", "starting_structure": "a guess, made by putting other elements into another crystal's structure, and relaxing or resizing it with learned potentials"}, "ground_state": {"method": "r²SCAN", "program": "our DFT code", "energy_above_hull_meV_per_atom": 0, "magnetic_order": "none"}, "run_times": {"this_property": ["Our DFT code, r²SCAN single point with Bader charges (6 atoms, 784 k-points): 23 s on 4 vCPUs (AMD EPYC)."]}}